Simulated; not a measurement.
{"series": "The 180° wall on (21-30), an IDB* with a kink every 2½ cells, whose step moves those kinks, in AlN, with C in place of N, with a charge of −1, at (0.667, 0.333, 0) of the non-polar parent's cell", "what_changes": "the cell's width", "about": "These values are gathered from the members' own records, and the series may have further members that aren't given here. A pair of members is compared in the methods that have both. The methods disagree on it if two put it in opposite orders, each by more than any stated margin, and it's otherwise too close to tell if one is within that margin. Signs are counted likewise. A percentage is null where the mean size is within the margin. Agreement between methods doesn't show that they're right.", "quantities": [{"quantity": "the defect's binding energy to the wall, in eV", "methods_and_checks": ["Plane-wave PAW DFT at 0 K in the DFT code. The structures are r²SCAN+rVV10's, and the other methods are single points on those, scaled to their own lattices. No measured binding energy was found. In cells of 1.5 to 2.25 times the area, those of 54 cases in wurtzites changed on average by 7% of their mean size (one more took another form), three in PbTiO₃ by 27% and nine in HfO₂ by 23%."], "members": [{"member": "one defect to 82 Å²", "r²SCAN+rVV10": 0.014, "r²SCAN": 0.014, "PBEsol": 0.008, "LDA": 0.01, "HSE06": 0.01}, {"member": "one defect to 123 Å²", "r²SCAN+rVV10": 0.016, "r²SCAN": 0.015, "PBEsol": 0.01, "LDA": 0.012, "HSE06": 0.012}], "agreement": {"margin": 0.02, "all methods": {"on_each_member's_sign": {"agree": 0, "disagree": 0, "too_close_to_tell": 2}, "on_each_pair's_order": {"agree": 0, "disagree": 0, "too_close_to_tell": 1}}, "r²SCAN against r²SCAN+rVV10": {"on_each_member's_sign": {"agree": 0, "disagree": 0, "too_close_to_tell": 2}, "on_each_pair's_order": {"agree": 0, "disagree": 0, "too_close_to_tell": 1}, "mean_difference": -0.0005, "mean_absolute_difference_as_percent_of_the_mean_size": null, "mean_absolute_difference_in_changes_between_members_as_percent_of_their_mean_size": null}, "PBEsol against r²SCAN+rVV10": {"on_each_member's_sign": {"agree": 0, "disagree": 0, "too_close_to_tell": 2}, "on_each_pair's_order": {"agree": 0, "disagree": 0, "too_close_to_tell": 1}, "mean_difference": -0.006, "mean_absolute_difference_as_percent_of_the_mean_size": null, "mean_absolute_difference_in_changes_between_members_as_percent_of_their_mean_size": null}, "LDA against r²SCAN+rVV10": {"on_each_member's_sign": {"agree": 0, "disagree": 0, "too_close_to_tell": 2}, "on_each_pair's_order": {"agree": 0, "disagree": 0, "too_close_to_tell": 1}, "mean_difference": -0.004, "mean_absolute_difference_as_percent_of_the_mean_size": null, "mean_absolute_difference_in_changes_between_members_as_percent_of_their_mean_size": null}, "HSE06 against r²SCAN+rVV10": {"on_each_member's_sign": {"agree": 0, "disagree": 0, "too_close_to_tell": 2}, "on_each_pair's_order": {"agree": 0, "disagree": 0, "too_close_to_tell": 1}, "mean_difference": -0.004, "mean_absolute_difference_as_percent_of_the_mean_size": null, "mean_absolute_difference_in_changes_between_members_as_percent_of_their_mean_size": null}}}, {"quantity": "the barrier of the step through the defect, as the mean of its two directions, less the clean wall's, in eV", "methods_and_checks": ["Plane-wave PAW DFT at 0 K in the DFT code. The structures are r²SCAN+rVV10's, and the other methods are single points on those, scaled to their own lattices. These barriers are for a periodic cell, and none has been checked against a measurement. In AlN eight defects' effects on one changed by 100% of their mean size, on average, in a cell of twice the area."], "members": [{"member": "one defect to 82 Å²", "r²SCAN+rVV10": -0.149, "r²SCAN": -0.142, "PBEsol": -0.147, "LDA": -0.152, "HSE06": -0.146}, {"member": "one defect to 123 Å²", "r²SCAN+rVV10": -0.43, "r²SCAN": -0.415, "PBEsol": -0.412, "LDA": -0.427, "HSE06": -0.413}], "agreement": {"margin": 0.02, "all methods": {"on_each_member's_sign": {"agree": 2, "disagree": 0}, "on_each_pair's_order": {"agree": 1, "disagree": 0}}, "r²SCAN against r²SCAN+rVV10": {"on_each_member's_sign": {"agree": 2, "disagree": 0}, "on_each_pair's_order": {"agree": 1, "disagree": 0}, "mean_difference": 0.011, "mean_absolute_difference_as_percent_of_the_mean_size": 3.8, "mean_absolute_difference_in_changes_between_members_as_percent_of_their_mean_size": 2.8}, "PBEsol against r²SCAN+rVV10": {"on_each_member's_sign": {"agree": 2, "disagree": 0}, "on_each_pair's_order": {"agree": 1, "disagree": 0}, "mean_difference": 0.01, "mean_absolute_difference_as_percent_of_the_mean_size": 3.5, "mean_absolute_difference_in_changes_between_members_as_percent_of_their_mean_size": 5.7}, "LDA against r²SCAN+rVV10": {"on_each_member's_sign": {"agree": 2, "disagree": 0}, "on_each_pair's_order": {"agree": 1, "disagree": 0}, "mean_difference": 0.0, "mean_absolute_difference_as_percent_of_the_mean_size": 1.0, "mean_absolute_difference_in_changes_between_members_as_percent_of_their_mean_size": 2.1}, "HSE06 against r²SCAN+rVV10": {"on_each_member's_sign": {"agree": 2, "disagree": 0}, "on_each_pair's_order": {"agree": 1, "disagree": 0}, "mean_difference": 0.01, "mean_absolute_difference_as_percent_of_the_mean_size": 3.5, "mean_absolute_difference_in_changes_between_members_as_percent_of_their_mean_size": 5.0}}}, {"quantity": "the highest climb to pass the defect, in the harder direction, less the clean wall's barrier, in eV", "methods_and_checks": ["Plane-wave PAW DFT at 0 K in the DFT code. The structures are r²SCAN+rVV10's, and the other methods are single points on those, scaled to their own lattices. These barriers are for a periodic cell, and none has been checked against a measurement. In AlN eight defects' effects on one changed by 100% of their mean size, on average, in a cell of twice the area."], "members": [{"member": "one defect to 82 Å²", "r²SCAN+rVV10": 0.083, "r²SCAN": 0.088, "PBEsol": 0.072, "LDA": 0.072, "HSE06": 0.086}, {"member": "one defect to 123 Å²", "r²SCAN+rVV10": 0.031, "r²SCAN": 0.034, "PBEsol": 0.025, "LDA": 0.023, "HSE06": 0.032}], "agreement": {"margin": 0.02, "all methods": {"on_each_member's_sign": {"agree": 2, "disagree": 0}, "on_each_pair's_order": {"agree": 1, "disagree": 0}}, "r²SCAN against r²SCAN+rVV10": {"on_each_member's_sign": {"agree": 2, "disagree": 0}, "on_each_pair's_order": {"agree": 1, "disagree": 0}, "mean_difference": 0.004, "mean_absolute_difference_as_percent_of_the_mean_size": 7.0, "mean_absolute_difference_in_changes_between_members_as_percent_of_their_mean_size": 3.8}, "PBEsol against r²SCAN+rVV10": {"on_each_member's_sign": {"agree": 2, "disagree": 0}, "on_each_pair's_order": {"agree": 1, "disagree": 0}, "mean_difference": -0.0085, "mean_absolute_difference_as_percent_of_the_mean_size": 14.9, "mean_absolute_difference_in_changes_between_members_as_percent_of_their_mean_size": 9.6}, "LDA against r²SCAN+rVV10": {"on_each_member's_sign": {"agree": 2, "disagree": 0}, "on_each_pair's_order": {"agree": 1, "disagree": 0}, "mean_difference": -0.0095, "mean_absolute_difference_as_percent_of_the_mean_size": 16.7, "mean_absolute_difference_in_changes_between_members_as_percent_of_their_mean_size": 5.8}, "HSE06 against r²SCAN+rVV10": {"on_each_member's_sign": {"agree": 2, "disagree": 0}, "on_each_pair's_order": {"agree": 1, "disagree": 0}, "mean_difference": 0.002, "mean_absolute_difference_as_percent_of_the_mean_size": 3.5, "mean_absolute_difference_in_changes_between_members_as_percent_of_their_mean_size": 3.8}}}]}